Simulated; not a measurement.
{"formula": "Ba2Ge5N8", "space_group": "Pmn2_1", "property": "elastic stiffness", "method": {"name": "r²SCAN, from the stresses under strains of about 1% with the atoms relaxed, at 0 K", "program": "dft", "known_error": "In our tests of r²SCAN on semiconductors and insulators without moments, the bulk modulus was typically 6% from the measured one (167 crystals), and the shear modulus 4%, mostly too high (57)."}, "notes": ["The constants are the independent ones, in Voigt's notation, with x along a and y in the plane of a and b.", "The first three moduli are a polycrystal's, as Hill's means of Reuss's and Voigt's bounds, and they give the sound speeds and the Debye temperature. The hydrostatic bulk modulus is a single crystal's, in the limit of zero pressure. The minimum conductivity is Cahill's estimate of what vibrations alone would carry in the same solid fully disordered, at high temperature, and isn't the crystal's.", "An elastically stable crystal can still have unstable vibrations.", "The remaining notes are on the crystal's structure and ground state.", "The gap in r²SCAN is typically 20 to 30% too narrow, by our tests."], "values": {"bulk_modulus_GPa": 133, "shear_modulus_GPa": 69.2, "young_modulus_GPa": 177, "poisson_ratio": 0.28, "elastically_stable": true, "elastic_constants_GPa": {"C11": 273, "C12": 65.3, "C13": 67.3, "C22": 215, "C23": 106, "C33": 236, "C44": 77.4, "C55": 71.0, "C66": 47.7}, "density_g_per_cm3": 5.74, "hydrostatic_bulk_modulus_GPa": 133, "bulk_modulus_bounds_GPa": [133, 133], "shear_modulus_bounds_GPa": [67.0, 71.5], "universal_anisotropy_index": 0.34, "bulk_over_shear_modulus": 1.93, "young_moduli_along_x_y_z_GPa": [247, 162, 178], "linear_compressibilities_along_x_y_z_per_TPa": [2.43, 2.78, 2.3], "longitudinal_sound_speed_km_per_s": 6.27, "transverse_sound_speed_km_per_s": 3.47, "mean_sound_speed_km_per_s": 3.87, "debye_temperature_K": 473, "minimum_lattice_thermal_conductivity_W_per_m_K": 1.2}, "structure": {"cell": {"a": 6.069, "b": 7.225, "c": 9.898}, "sites": [["Ba", "2a", 0, 0.1204, 0], ["Ba", "2a", 0, 0.1376, 0.3655], ["Ge", "2a", 0, 0.5821, 0.907], ["Ge", "2a", 0, 0.6001, 0.4687], ["Ge", "2a", 0, 0.9463, 0.6901], ["Ge", "4b", 0.2472, 0.6671, 0.1862], ["N", "2a", 0, 0.4135, 0.5964], ["N", "2a", 0, 0.5679, 0.0975], ["N", "2a", 0, 0.8162, 0.8509], ["N", "2a", 0, 0.8343, 0.5243], ["N", "4b", 0.2464, 0.9156, 0.1975], ["N", "4b", 0.2479, 0.5538, 0.358]], "relaxed_in": "r²SCAN", "starting_structure": "a guess, made by putting other elements into another crystal's structure, and relaxing or resizing it with learned potentials"}, "ground_state": {"method": "r²SCAN", "program": "dft", "energy_above_hull_meV_per_atom": 0, "magnetic_order": "none"}, "run_times": {"this_property": ["r²SCAN relaxation in a fixed cell for the elastic constants, 7 runs (30 atoms, 54 k-points): from 42 s (2 steps) to 2.4 min (6 steps) on 16 vCPUs (Intel Xeon), summing to 9.3 min."]}}